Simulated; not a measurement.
{"material": "P6₃/mmc Ti₂AlN(0001) on P-1 HfZrO₄(001) [baddeleyite (001)]", "family": "metals on semiconductors and insulators", "design": {"substrate": "HfZrO4", "film": "Ti2AlN", "fit": 1}, "method": "One abrupt interface between two stoichiometric slabs in vacuum, at 0 K, with the film strained to the substrate. Indices are on the axes of each space group's standard setting. Each crystal was relaxed beforehand in r²SCAN+rVV10 in VASP. The learned potential PET-MAD ranked its faces and endings, and with D3 chose the arrangement, and but for magnetic metals and some other magnets set the film's thinning and inner displacements and each slab's far face, which DFT holds as they are. r²SCAN+rVV10 in our DFT code (PAW, 480 eV, dipole correction) relaxed up to 6 Å on each side of the interface, and the same atoms of each slab alone, for up to three pairs of endings. The values are those of the pair with the highest work of separation less the cost of its two cuts, which is the potential's less what the bare slabs gain in DFT. Band edges are those of the unstrained bulk crystals in HSE06, plus any spin–orbit shift from r²SCAN in VASP, lined up by the atoms' potentials in each slab's middle, and followed to the interface along any field there.", "check_against_measurements": {"summary": "The barriers were compared with published measurements on 249 pairs, whatever face was measured and with a pair's two barriers related by its measured gap, and were 0.45 eV off for electrons and 0.53 for holes (root mean square), with the largest misses on wide gaps. Their differences between two substrates under one metal beat predicting none, though for electrons only narrowly without the gaps of over 5 eV, but those between two metals on one substrate didn't: they were 0.44 eV off against 0.38, though 70% of those measured at 0.2 eV or more had the right sign. The works were compared with those of 62 pairs, mostly from liquid drops on ceramics or glass and then raised by 28% (the median by which the solid metals' calculated surface energies exceed their liquids' measured surface tensions), and were 0.76 J/m² too high on average, most of all on nitrides, SiC and diamond, and their differences were worse than predicting none (1.04 against 0.54 J/m²). The dipole is unchecked. Where two metals' barriers were calculated to differ by 0.65 eV or more, the measured difference was typically a third of that, so a ranking of metals is the calculation's, and may not hold in real contacts. The 25 electron barriers that were calculated at 0.6 eV or less, with 1.5 eV or more for holes, were 0.5 eV too low on average. About a fifth of the library was added after this comparison: most of its magnets, ordered alloys and semimetals, every crystal of over 24 atoms, and those with Pr, Nd or a noble gas. Eleven electron barriers with those metals, seven of them Cr's, were then 0.77 eV off, or 0.43 without Cr on BN, which was 2.2 eV too low. Three more were stopped unfinished.", "properties": {"electron barrier": {"bar": "missed, with an error in a change of substrate of 0.63 eV, against a bar of 0.40 and 1.31 for predicting no change", "least_change_taken_as_resolved": "0.65 eV"}, "hole barrier": {"bar": "missed, with an error in a change of substrate of 0.80 eV, against a bar of 0.40 and 1.71 for predicting no change", "least_change_taken_as_resolved": "0.8 eV"}}, "failed": {"a barrier's change between two metals on one substrate": "an error of 0.44 eV, against a bar of 0.40 and 0.38 for predicting no change", "work of separation": "an error in a change of 1.04 J/m², against a bar of 0.45 and 0.54 for predicting no change"}}, "known_limit": "Against measurements of liquid metals on crystals with a gap, this method's works of separation did worse than predicting no change. They are those of ideal, clean faces, and can be many times the measured ones, above all on diamond, SiC and nitrides.", "warnings": ["HfZrO₄ is a small ordered cell, which stands for a crystal whose mixed atoms are usually disordered. Its gap and band edges may differ from a random one's by a few tenths of an eV.", "Nothing tests how far the two crystals would react in time, or whether this interface could be grown. Other faces, endings or oxygen contents can give very different values."], "caution": "Some of these results are doubtful; see the notes after them.", "substrate": {"formula": "HfZrO4", "space_group": "P-1", "lattice_lengths_A": [5.118, 5.194, 5.295], "face": "(001)", "cells_in_the_ending": 1, "outer_planes_before_relaxing": "O, ZrO at 0.8 Å, HfO at 1.6 Å, O₂ at 2.5 Å (the cut goes through a plane of O₂, and leaves it partly filled, with O)", "on_the_relaxed_bare_face": "each element's outermost atom lies at a depth of 0.0 Å for O, 0.9 Å for Zr and 1.2 Å for Hf", "hse06_gap_eV": 5.37, "r2scan_rvv10_gap_without_spin_orbit_coupling_eV": 4.29, "spin_orbit_coupling_included": true, "bare_ionisation_energy_eV": 8.29, "bare_electron_affinity_eV": 2.93}, "film": {"formula": "Ti2AlN", "space_group": "P6_3/mmc", "lattice_lengths_A": [2.975, 2.975, 13.605], "face": "(0001)", "cells_in_the_ending": 1, "outer_planes_before_relaxing": "Ti, N at 1.2 Å, Ti at 2.3 Å", "on_the_relaxed_bare_face": "each element's outermost atom lies at a depth of 0.0 Å for Ti, 1.1 Å for N and 4.5 Å for Al", "note": "The lattice lengths are the unstrained crystal's, and the bare levels the strained film's.", "bare_work_function_eV": 4.92}, "fit": "10 cells of Ti₂AlN(0001) on 3 of HfZrO₄(001), with [1-100] along [010], in 79.7 Å² and 224 atoms; the film is strained by +3.2% and +0.8% in the plane and −1.0% along its normal", "values": {"electron_barrier_eV": 0.74, "hole_barrier_eV": 4.63, "work_of_separation_J_per_m2": 2.95, "shortest_distance_across_A": 2.01, "interface_dipole_eV": 1.25}, "standard_errors": {"work_of_separation_J_per_m2": 0.02, "electron_barrier_eV": 0.01, "hole_barrier_eV": 0.01, "interface_dipole_eV": 0.02, "shortest_distance_across_A": 0.01}, "definitions": {"electron_barrier_eV": "The substrate's conduction edge less the Fermi level.", "hole_barrier_eV": "The Fermi level less the substrate's valence edge.", "work_of_separation_J_per_m2": "The energy to part the interface into two relaxed slabs, with the film still strained.", "shortest_distance_across_A": "The shortest distance between an atom of the substrate and one of the film.", "interface_dipole_eV": "How far joining raises the film's levels against the substrate's, from where a common vacuum level puts them.", "standard_errors": "Rough allowances for tied endings, a field in a slab, charge in r²SCAN's bands or a semimetal's gap on the k-mesh. They aren't statistical, and leave out the method's own error."}, "search": ["the learned potential PET-MAD, with D3's dispersion, relaxed 64 placings of 4 pairs of endings, and has a work of separation of 3.41 J/m² for this one", "HfZrO₄ ends, before relaxing and in one cell of its face, in O, ZrO at 0.8 Å, HfO at 1.6 Å, O₂ at 2.5 Å (the cut goes through a plane of O₂, and leaves it partly filled, with O)", "Ti₂AlN ends, before relaxing and in one cell of its face, in Ti, N at 1.2 Å, Ti at 2.3 Å", "HfZrO₄'s indices are on its ordered cell's axes, and its (001) is the (001) face of its parent baddeleyite"], "other_endings": ["in the same DFT with HfZrO₄ ending in O, HfO at 0.8 Å, ZrO at 1.5 Å, O₂ at 2.5 Å (the cut goes through a plane of O₂, and leaves it partly filled, with O), which ranks 0.01 J/m² behind: electron barrier 0.72 eV, hole barrier 4.65 eV, dipole +1.21 eV and work of separation 3.00 J/m², with a bare ionisation energy of 8.36 eV for HfZrO₄ and Ti–O nearest across (its joined cell's furthest atom, of O, moved 1.18 Å; less sure, for the start of a reaction or of mixing)", "in the same DFT with Ti₂AlN ending in Al, Ti at 2.2 Å, which ranks 0.97 J/m² behind: electron barrier 0.93 eV, hole barrier 4.44 eV, dipole +0.19 eV and work of separation 1.98 J/m², with a bare work function of 4.05 eV for Ti₂AlN and Al–O nearest across (its joined cell's furthest atom, of O, moved 1.70 Å; less sure, for a rearranged joined cell)", "another pair of endings ties with the first, in this ranking or in the potential's alone, so its values could have come first"], "bonding": "shortest distance across 2.01 Å (Ti–O, the film's atom first); contacts within 1.17 times their covalent radii and 0.7 Å of both atoms' shortest: Ti–O 20.1 per nm² at 2.01–2.37 Å", "structure": {"cell_A": [[0.012, 5.194, 0.0], [-15.355, 0.0, 0.0], [0.0, 0.0, 46.08]], "symbols": "O O Zr Hf O O O O Hf Zr O O O O Zr Hf O O O O Hf Zr O O O O Zr Hf O O O O Hf Zr O O O O Zr Hf O O O O Hf Zr O O O O Zr Hf O O O O Hf Zr O O O O Zr Hf O O O O Hf Zr O O O O Zr Hf O O O O Hf Zr O O O O Zr Hf O O O O Hf Zr O O O O Zr Hf O O O O Hf Zr O O O O Zr Hf O O O O Hf Zr O O O O Zr Hf O O O O Hf Zr O O O O Zr Hf O O O O Hf Zr O O Al Ti N Ti Al Ti N Ti Al Ti N Ti Al Ti N Ti Al Ti N Ti Al Ti N Ti Al Ti N Ti Al Ti N Ti Al Ti N Ti Al Ti N Ti Al Ti N Ti Al Ti N Ti Al Ti N Ti Al Ti N Ti Al Ti N Ti Al Ti N Ti Al Ti N Ti Al Ti N Ti Al Ti N Ti Al Ti N Ti", "substrate_atoms": 144, "positions_from_the_learned_potential_A": [[-7.43, 3.72, 6.5], [-5.13, 1.07, 6.84], [-8.67, 5.01, 7.4], [-6.3, 2.48, 7.68], [-9.88, 3.68, 8.16], [-7.87, 1.36, 8.57], [-7.49, 4.0, 9.07], [-5.55, 1.72, 9.61], [-8.97, 2.86, 9.98], [-6.73, 0.26, 10.36], [-10.17, 4.31, 10.73], [-8.32, 1.36, 11.32], [-7.84, 3.86, 11.63], [-6.02, 0.89, 12.32], [-9.4, 5.0, 12.59], [-7.19, 2.41, 13.02], [-5.46, 3.48, 13.3], [-8.75, 1.3, 14.0], [-8.26, 3.94, 14.22], [-6.43, 1.76, 14.92], [-9.82, 2.83, 15.2], [-7.61, 0.24, 15.63], [-5.87, 4.34, 15.9], [-9.19, 1.37, 16.62], [-8.68, 3.86, 16.83], [-6.88, 0.88, 17.54], [-5.14, 4.99, 17.82], [-8.05, 2.4, 18.25], [-6.32, 3.47, 18.52], [-9.62, 1.28, 19.23], [-9.12, 3.93, 19.44], [-7.29, 1.75, 20.15], [-5.57, 2.82, 20.42], [-8.47, 0.23, 20.85], [-6.73, 4.33, 21.13], [-10.04, 1.34, 21.84], [-9.56, 3.84, 22.06], [-7.75, 0.82, 22.82], [-6.02, 4.95, 23.06], [-8.91, 2.37, 23.41], [-7.2, 3.42, 23.74], [-5.3, 1.2, 24.51], [-9.97, 3.82, 24.63], [-8.23, 1.82, 25.44], [-6.48, 2.75, 25.68], [-9.16, 0.05, 25.88], [-7.31, 4.49, 26.26], [-4.47, 0.96, 27.28], [-2.31, 3.72, 6.5], [-0.01, 1.07, 6.84], [-3.55, 5.01, 7.4], [-1.18, 2.48, 7.68], [-4.76, 3.68, 8.16], [-2.76, 1.36, 8.57], [-2.37, 4.0, 9.07], [-0.43, 1.72, 9.61], [-3.85, 2.86, 9.98], [-1.61, 0.26, 10.36], [-5.05, 4.31, 10.73], [-3.2, 1.36, 11.32], [-2.72, 3.86, 11.63], [-0.9, 0.89, 12.32], [-4.28, 5.0, 12.59], [-2.07, 2.41, 13.02], [-0.34, 3.48, 13.3], [-3.63, 1.3, 14.0], [-3.14, 3.94, 14.22], [-1.31, 1.76, 14.92], [-4.7, 2.83, 15.2], [-2.49, 0.24, 15.63], [-0.75, 4.34, 15.9], [-4.07, 1.37, 16.62], [-3.56, 3.86, 16.83], [-1.76, 0.88, 17.54], [-0.02, 4.99, 17.82], [-2.93, 2.4, 18.25], [-1.21, 3.47, 18.52], [-4.5, 1.28, 19.23], [-4.0, 3.93, 19.44], [-2.18, 1.75, 20.15], [-0.45, 2.82, 20.42], [-3.36, 0.23, 20.85], [-1.62, 4.33, 21.13], [-4.94, 1.35, 21.89], [-4.39, 3.87, 22.1], [-2.52, 1.05, 22.67], [-0.89, 5.02, 23.06], [-3.85, 2.36, 23.46], [-2.33, 3.97, 24.25], [-0.24, 1.36, 24.48], [-4.92, 3.81, 24.69], [-2.87, 1.64, 25.15], [-1.28, 2.76, 25.75], [-3.71, 5.11, 25.68], [-2.82, 3.69, 27.08], [-1.24, 1.03, 27.12], [-12.54, 3.72, 6.5], [-10.25, 1.07, 6.84], [-13.79, 5.01, 7.4], [-11.42, 2.48, 7.68], [-15.0, 3.68, 8.16], [-12.99, 1.36, 8.57], [-12.6, 4.0, 9.07], [-10.67, 1.72, 9.61], [-14.09, 2.86, 9.98], [-11.85, 0.26, 10.36], [-15.29, 4.31, 10.73], [-13.44, 1.36, 11.32], [-12.96, 3.86, 11.63], [-11.14, 0.89, 12.32], [-14.52, 5.0, 12.59], [-12.31, 2.41, 13.02], [-10.58, 3.48, 13.3], [-13.87, 1.3, 14.0], [-13.38, 3.94, 14.22], [-11.55, 1.76, 14.92], [-14.94, 2.83, 15.2], [-12.73, 0.24, 15.63], [-10.99, 4.34, 15.9], [-14.31, 1.37, 16.62], [-13.8, 3.86, 16.83], [-12.0, 0.88, 17.54], [-10.26, 4.99, 17.82], [-13.17, 2.4, 18.25], [-11.44, 3.47, 18.52], [-14.73, 1.28, 19.23], [-14.24, 3.93, 19.44], [-12.41, 1.75, 20.15], [-10.68, 2.82, 20.42], [-13.59, 0.23, 20.85], [-11.85, 4.33, 21.13], [-15.16, 1.35, 21.89], [-14.67, 3.87, 22.13], [-12.8, 0.96, 22.72], [-11.14, 4.96, 23.02], [-14.01, 2.4, 23.5], [-12.4, 3.6, 24.0], [-10.42, 1.2, 24.39], [-15.13, 3.91, 24.75], [-13.08, 1.51, 25.3], [-11.4, 2.63, 25.61], [-14.52, 0.31, 26.04], [-12.25, 3.62, 27.21], [-10.68, 1.12, 27.09], [-5.97, 3.61, 39.58], [-4.43, 4.46, 37.37], [-5.98, 0.13, 36.21], [-5.97, 3.59, 35.08], [-4.44, 4.45, 32.89], [-5.98, 3.59, 30.68], [-5.98, 0.11, 29.55], [-4.42, 4.45, 28.48], [-2.9, 3.61, 39.58], [-1.36, 4.46, 37.37], [-2.91, 0.13, 36.21], [-2.9, 3.59, 35.08], [-1.37, 4.45, 32.89], [-2.88, 3.6, 30.68], [-2.89, 0.14, 29.56], [-1.27, 4.5, 28.37], [-4.44, 1.02, 39.58], [-2.91, 1.87, 37.37], [-4.44, 2.73, 36.21], [-4.44, 0.99, 35.08], [-2.91, 1.85, 32.89], [-4.43, 0.99, 30.7], [-4.42, 2.72, 29.58], [-2.89, 1.87, 28.43], [-15.19, 3.61, 39.58], [-13.65, 4.46, 37.37], [-15.19, 0.13, 36.21], [-15.18, 3.59, 35.08], [-13.65, 4.45, 32.89], [-15.2, 3.59, 30.72], [-15.19, 0.13, 29.64], [-13.61, 4.44, 28.52], [-1.37, 1.02, 39.58], [-15.19, 1.87, 37.37], [-1.37, 2.73, 36.21], [-1.37, 0.99, 35.08], [-15.19, 1.85, 32.89], [-1.38, 1.0, 30.7], [-1.37, 2.75, 29.57], [-15.2, 1.85, 28.48], [-12.12, 3.61, 39.58], [-10.58, 4.46, 37.37], [-12.12, 0.13, 36.21], [-12.11, 3.59, 35.08], [-10.58, 4.45, 32.89], [-12.1, 3.6, 30.7], [-12.13, 0.15, 29.59], [-10.58, 4.5, 28.37], [-13.66, 1.02, 39.58], [-12.12, 1.87, 37.37], [-13.65, 2.73, 36.21], [-13.66, 0.99, 35.08], [-12.12, 1.85, 32.89], [-13.66, 1.0, 30.73], [-13.67, 2.71, 29.61], [-12.17, 1.87, 28.45], [-9.04, 3.61, 39.58], [-7.51, 4.46, 37.37], [-9.05, 0.13, 36.21], [-9.04, 3.59, 35.08], [-7.51, 4.45, 32.89], [-9.04, 3.59, 30.65], [-9.06, 0.15, 29.55], [-7.52, 4.41, 28.29], [-10.59, 1.02, 39.58], [-9.05, 1.87, 37.37], [-10.58, 2.73, 36.21], [-10.58, 0.99, 35.08], [-9.05, 1.85, 32.89], [-10.58, 1.01, 30.67], [-10.59, 2.75, 29.53], [-9.07, 1.9, 28.38], [-7.52, 1.02, 39.58], [-5.98, 1.87, 37.37], [-7.51, 2.73, 36.21], [-7.51, 0.99, 35.08], [-5.98, 1.85, 32.89], [-7.53, 0.98, 30.65], [-7.5, 2.72, 29.55], [-5.9, 1.84, 28.49]], "relaxed_positions_A": [[-7.43, 3.72, 6.5], [-5.13, 1.07, 6.84], [-8.67, 5.01, 7.4], [-6.3, 2.48, 7.68], [-9.88, 3.68, 8.16], [-7.87, 1.36, 8.57], [-7.49, 4.0, 9.07], [-5.55, 1.72, 9.61], [-8.97, 2.86, 9.98], [-6.73, 0.26, 10.36], [-10.17, 4.31, 10.73], [-8.32, 1.36, 11.32], [-7.84, 3.86, 11.63], [-6.02, 0.89, 12.32], [-9.4, 5.0, 12.59], [-7.19, 2.41, 13.02], [-5.46, 3.48, 13.3], [-8.75, 1.3, 14.0], [-8.26, 3.94, 14.22], [-6.43, 1.76, 14.92], [-9.82, 2.83, 15.2], [-7.61, 0.24, 15.63], [-5.87, 4.34, 15.9], [-9.19, 1.37, 16.62], [-8.68, 3.86, 16.83], [-6.88, 0.88, 17.54], [-5.14, 4.99, 17.82], [-8.05, 2.4, 18.25], [-6.32, 3.47, 18.52], [-9.62, 1.28, 19.23], [-9.12, 3.93, 19.44], [-7.29, 1.75, 20.15], [-5.57, 2.82, 20.42], [-8.47, 0.23, 20.85], [-6.73, 4.33, 21.13], [-10.04, 1.36, 21.81], [-9.56, 3.88, 22.04], [-7.71, 0.89, 22.72], [-6.01, 4.97, 23.07], [-8.87, 2.4, 23.4], [-7.21, 3.52, 23.74], [-5.28, 1.19, 24.46], [-9.97, 3.86, 24.64], [-8.1, 1.72, 25.23], [-6.45, 2.71, 25.73], [-9.15, 0.13, 25.9], [-7.43, 4.34, 26.32], [-4.65, 0.9, 27.23], [-2.31, 3.72, 6.5], [-0.01, 1.07, 6.84], [-3.55, 5.01, 7.4], [-1.18, 2.48, 7.68], [-4.76, 3.68, 8.16], [-2.76, 1.36, 8.57], [-2.37, 4.0, 9.07], [-0.43, 1.72, 9.61], [-3.85, 2.86, 9.98], [-1.61, 0.26, 10.36], [-5.05, 4.31, 10.73], [-3.2, 1.36, 11.32], [-2.72, 3.86, 11.63], [-0.9, 0.89, 12.32], [-4.28, 5.0, 12.59], [-2.07, 2.41, 13.02], [-0.34, 3.48, 13.3], [-3.63, 1.3, 14.0], [-3.14, 3.94, 14.22], [-1.31, 1.76, 14.92], [-4.7, 2.83, 15.2], [-2.49, 0.24, 15.63], [-0.75, 4.34, 15.9], [-4.07, 1.37, 16.62], [-3.56, 3.86, 16.83], [-1.76, 0.88, 17.54], [-0.02, 4.99, 17.82], [-2.93, 2.4, 18.25], [-1.21, 3.47, 18.52], [-4.5, 1.28, 19.23], [-4.0, 3.93, 19.44], [-2.18, 1.75, 20.15], [-0.45, 2.82, 20.42], [-3.36, 0.23, 20.85], [-1.62, 4.33, 21.13], [-4.92, 1.37, 21.84], [-4.4, 3.89, 22.09], [-2.51, 1.03, 22.65], [-0.91, 4.98, 23.1], [-3.81, 2.37, 23.48], [-2.33, 3.89, 24.2], [-0.17, 1.18, 24.5], [-4.91, 3.79, 24.73], [-2.86, 1.57, 25.12], [-1.21, 2.53, 25.84], [-3.67, 5.05, 25.74], [-2.85, 3.61, 27.07], [-1.63, 0.97, 27.24], [-12.54, 3.72, 6.5], [-10.25, 1.07, 6.84], [-13.79, 5.01, 7.4], [-11.42, 2.48, 7.68], [-15.0, 3.68, 8.16], [-12.99, 1.36, 8.57], [-12.6, 4.0, 9.07], [-10.67, 1.72, 9.61], [-14.09, 2.86, 9.98], [-11.85, 0.26, 10.36], [-15.29, 4.31, 10.73], [-13.44, 1.36, 11.32], [-12.96, 3.86, 11.63], [-11.14, 0.89, 12.32], [-14.52, 5.0, 12.59], [-12.31, 2.41, 13.02], [-10.58, 3.48, 13.3], [-13.87, 1.3, 14.0], [-13.38, 3.94, 14.22], [-11.55, 1.76, 14.92], [-14.94, 2.83, 15.2], [-12.73, 0.24, 15.63], [-10.99, 4.34, 15.9], [-14.31, 1.37, 16.62], [-13.8, 3.86, 16.83], [-12.0, 0.88, 17.54], [-10.26, 4.99, 17.82], [-13.17, 2.4, 18.25], [-11.44, 3.47, 18.52], [-14.73, 1.28, 19.23], [-14.24, 3.93, 19.44], [-12.41, 1.75, 20.15], [-10.68, 2.82, 20.42], [-13.59, 0.23, 20.85], [-11.85, 4.33, 21.13], [-15.16, 1.36, 21.87], [-14.67, 3.86, 22.12], [-12.79, 0.98, 22.69], [-11.14, 4.99, 23.04], [-14.01, 2.38, 23.53], [-12.43, 3.67, 24.0], [-10.42, 1.26, 24.36], [-15.16, 3.75, 24.76], [-13.0, 1.54, 25.27], [-11.37, 2.69, 25.66], [-14.14, 0.04, 25.92], [-12.48, 3.71, 27.08], [-10.79, 1.11, 27.07], [-6.14, 3.53, 39.63], [-4.6, 4.38, 37.42], [-6.15, 0.05, 36.27], [-6.14, 3.51, 35.13], [-4.61, 4.37, 32.94], [-6.15, 3.52, 30.7], [-6.17, 0.02, 29.55], [-4.58, 4.4, 28.49], [-3.07, 3.53, 39.63], [-1.53, 4.38, 37.42], [-3.08, 0.05, 36.27], [-3.07, 3.51, 35.13], [-1.54, 4.37, 32.94], [-3.05, 3.52, 30.74], [-3.07, 0.06, 29.6], [-1.48, 4.43, 28.43], [-4.61, 0.94, 39.63], [-3.08, 1.78, 37.42], [-4.61, 2.65, 36.27], [-4.61, 0.91, 35.13], [-3.08, 1.77, 32.94], [-4.6, 0.92, 30.75], [-4.59, 2.65, 29.62], [-3.08, 1.81, 28.47], [-15.36, 3.53, 39.63], [-13.82, 4.38, 37.42], [-15.36, 0.05, 36.27], [-15.35, 3.51, 35.13], [-13.82, 4.37, 32.94], [-15.36, 3.5, 30.72], [-15.35, 0.05, 29.62], [-13.78, 4.37, 28.53], [-1.54, 0.94, 39.63], [-15.36, 1.78, 37.42], [-1.54, 2.65, 36.27], [-1.54, 0.91, 35.13], [-15.36, 1.77, 32.94], [-1.55, 0.92, 30.74], [-1.53, 2.66, 29.58], [-15.38, 1.7, 28.43], [-12.28, 3.53, 39.63], [-10.75, 4.38, 37.42], [-12.29, 0.05, 36.27], [-12.28, 3.51, 35.13], [-10.75, 4.37, 32.94], [-12.28, 3.54, 30.72], [-12.29, 0.09, 29.6], [-10.76, 4.49, 28.38], [-13.83, 0.94, 39.63], [-12.29, 1.78, 37.42], [-13.82, 2.65, 36.27], [-13.82, 0.91, 35.13], [-12.29, 1.77, 32.94], [-13.83, 0.94, 30.73], [-13.84, 2.63, 29.58], [-12.32, 1.84, 28.44], [-9.21, 3.53, 39.63], [-7.68, 4.38, 37.42], [-9.22, 0.05, 36.27], [-9.21, 3.51, 35.13], [-7.68, 4.37, 32.94], [-9.22, 3.53, 30.68], [-9.22, 0.07, 29.57], [-7.7, 4.33, 28.3], [-10.76, 0.94, 39.63], [-9.22, 1.78, 37.42], [-10.75, 2.65, 36.27], [-10.75, 0.91, 35.13], [-9.22, 1.77, 32.94], [-10.75, 0.93, 30.72], [-10.78, 2.68, 29.53], [-9.23, 1.8, 28.45], [-7.68, 0.94, 39.63], [-6.15, 1.78, 37.42], [-7.68, 2.65, 36.27], [-7.68, 0.91, 35.13], [-6.15, 1.77, 32.94], [-7.69, 0.91, 30.69], [-7.67, 2.65, 29.56], [-6.08, 1.78, 28.51]], "largest_force_eV_per_A": 0.076}, "notes_on_the_results": {"warnings": ["HfZrO₄'s bare levels, and so the dipole, are those of its partly filled plane, and may be far from a real surface's. So may the line-up, where the crystals hardly bond.", "The joined cell has rearranged, moving an atom of O in HfZrO₄ by 1.2 Å, and another search could end elsewhere.", "The crystals have begun to react or mix, and the values include that. These atoms have lost at least half of their shortest bonds to their own crystal, and are bonded to the other: 1 O of HfZrO₄ (from Hf to Ti) and 1 O of HfZrO₄ (from Zr to Ti)."]}, "run_times": ["structure search with the learned potential PET-MAD and D3 (224 atoms): 428 s on 16 vCPUs (Intel Xeon).", "r²SCAN+rVV10 potentials and edges of a bulk crystal in our DFT code (12 atoms): 6 s on 16 vCPUs (AMD EPYC).", "HSE06 band edges of a bulk crystal in our DFT code (12 atoms): 9 s on 16 vCPUs (AMD EPYC).", "r²SCAN+rVV10 relaxation of a slab in our DFT code, 7 runs (80 to 224 atoms): 98 to 3,062 s each on 16 vCPUs (AMD EPYC, Intel Xeon).", "r²SCAN+rVV10 single point of a slab in our DFT code, 7 runs (80 to 224 atoms): 66 to 745 s each on 16 vCPUs (AMD EPYC, Intel Xeon)."]}